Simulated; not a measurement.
{"formula": "Mn6Ge5", "space_group": "C2/m", "property": "magnetic ground state among collinear orders", "method": {"name": "r²SCAN", "program": "dft", "known_error": "On metals of V to Ni other than oxides and halides in our tests, it told rightly whether a magnet has a net moment or is an antiferromagnet in 82 of 96, made strong magnets' net moments 14% too large on average, and gave moments to 13 of 22 that have no magnetic order. Its competing phases and elements may have used any of our builds. Put on one zero, their energies agreed within 0.13 meV per atom in nine of ten, but about one magnetic run in fifty ended in another state."}, "notes": ["The moments are spins alone, and a site's is that within a sphere whose radius is about 0.4 of its atom's shortest bond.", "A label such as Mn1 counts that element's sites, in the structure's order.", "The polarisation is averaged over about 0.1 eV.", "Moments that are too large can reverse the polarisation's sign, as they do in iron.", "In our tests r²SCAN made most magnetic metals' net moments too large, a few by over half. A weak moment can be several times too large, and even a large one may not be real.", "r²SCAN's large moments on Mn made several metals' volumes over 5% too large in our tests."], "caution": "Some of these results are doubtful; see the notes after them.", "structure": {"cell": {"a": 10.334, "b": 8.024, "c": 8.304, "beta": 107.96}, "sites": [["Mn", "4e", 0.25, 0.25, 0], ["Mn", "4g", 0, 0.2614, 0], ["Mn", "4i", 0.0642, 0, 0.7674], ["Mn", "4i", 0.3835, 0, 0.5035], ["Mn", "8j", 0.2016, 0.2458, 0.3212], ["Ge", "4i", 0.1402, 0, 0.5047], ["Ge", "4i", 0.1429, 0, 0.0963], ["Ge", "4i", 0.3459, 0, 0.8961], ["Ge", "8j", 0.0572, 0.3104, 0.7186]], "relaxed_in": "r²SCAN", "starting_structure": "a guess, made by putting other elements into another crystal's structure, and relaxing or resizing it with learned potentials"}, "values": {"magnetic_order": "ferrimagnetic", "kind_of_order_is_decided_in_this_method": false, "net_moment_μB_per_formula_unit": 1.6, "magnetisation_T": 0.11, "site_moments_μB": {"Mn1": -2.87, "Mn2": -2.85, "Mn3": 3.33, "Mn4": -3.15, "Mn5": 3.68, "Ge1": -0.16, "Ge3": 0.04, "Ge4": 0.04}, "spin_polarisation_at_fermi_level_percent": 8, "list_of_orders": [{"order": "the ground state's order (spins opposed in none of the Mn4–Mn4 pairs at 2.43 Å, none of the Mn1–Mn2 pairs at 2.59 Å, all of the Mn4–Mn5 pairs at 2.80 Å, all of the Mn2–Mn5 pairs at 2.84 Å and all of the Mn1–Mn3 pairs at 3.03 Å)", "energy_meV_per_magnetic_atom": -52}, {"order": "spins opposed in none of the Mn4–Mn4 pairs at 2.43 Å, none of the Mn1–Mn2 pairs at 2.59 Å, all of the Mn4–Mn5 pairs at 2.80 Å, none of the Mn2–Mn5 pairs at 2.84 Å and none of the Mn1–Mn3 pairs at 3.03 Å", "energy_meV_per_magnetic_atom": -30}, {"order": "spins opposed in all of the Mn4–Mn4 pairs at 2.43 Å, none of the Mn1–Mn2 pairs at 2.59 Å, all of the Mn4–Mn5 pairs at 2.80 Å, all of the Mn2–Mn5 pairs at 2.84 Å and all of the Mn1–Mn3 pairs at 3.03 Å", "energy_meV_per_magnetic_atom": -23}, {"order": "parallel spins", "energy_meV_per_magnetic_atom": 0}]}, "ground_state": {"method": "r²SCAN", "program": "dft", "energy_above_hull_meV_per_atom": 64}, "notes_on_the_results": {"notes": ["By their coarse meshes of k-points, the list's energies can be several meV off.", "The magnetic order is undecided, since the lowest states are too close to rank with confidence. One of them has opposed spins and no net moment, and the values are for another. Spins are parallel out to 2.59 Å, and opposed in all of the Mn4–Mn5 pairs at 2.80 Å and in all at 2.82 Å.", "This is the lowest state found from 47 collinear starts. The list's distances and energies, per Mn, are from rougher runs with fewer k-points, on one structure close to the final one. With the two compared states relaxed and with the full k-points, this state lies 19.2 meV per Mn below parallel spins. The list leaves out further states, from −2.0 up."]}}